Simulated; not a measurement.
{"series": "The dislocations of Ge, each in its lowest form found", "what_changes": "the dislocation", "about": "These values are gathered from the members' own records, and the series may have further members that aren't given here. A pair of members is compared in the methods that have both. The methods disagree on it if two put it in opposite orders, each by more than any stated margin, and it's otherwise too close to tell if one is within that margin. Signs are counted likewise. A percentage is null where the mean size is within the margin. Agreement between methods doesn't show that they're right.", "quantities": [{"quantity": "the excess energy in that array, in eV for each Å of line", "methods_and_checks": ["Plane-wave PAW DFT, on periodic arrays of dislocations 1 to 4 nm apart. r²SCAN relaxed the structures, and the other methods are single points. This kind of calculation missed its check against measurements. Only 4 of 11 HSE06 level depths were within a factor of 1.5 (median error 61%), and those of partials in CdTe, ZnSe and GaN, which charge each other in these cells, were 680–850% too deep. r²SCAN matched 9 of 11 imaged forms, no better than guessing, missing AlN's edge and GaN's mixed core. Two spacings in CdTe were 1% and 11% too wide. Energies and bond lengths are unchecked."], "members": [{"member": "30° Shockley partial", "r²SCAN": 0.386, "HSE06": 0.382, "dielectric-dependent r²SCAN hybrid": 0.396}, {"member": "90° Shockley partial", "r²SCAN": 0.482, "HSE06": 0.484, "dielectric-dependent r²SCAN hybrid": 0.492}, {"member": "Frank partial of interstitial type", "note": "In r²SCAN this cell has little or no gap, so its energy and structure may depend on the few k-points along the line, and a hybrid's gap or moments there can be false. The DFT code warned of gap_may_close in the dielectric-dependent r²SCAN hybrid.", "r²SCAN": 0.947, "HSE06": 0.957, "dielectric-dependent r²SCAN hybrid": 0.973}, {"member": "Frank partial of vacancy type", "note": "In r²SCAN this cell has little or no gap, so its energy and structure may depend on the few k-points along the line, and a hybrid's gap or moments there can be false. A core is split or spread over 7 Å, so its parts lie nearer to the other dislocation than its middle does, and its energy depends on this cell more than a compact one's. The DFT code warned of gap_may_close in HSE06 and the dielectric-dependent r²SCAN hybrid.", "r²SCAN": 0.86, "HSE06": 0.875, "dielectric-dependent r²SCAN hybrid": 0.891}, {"member": "perfect screw dislocation", "note": "In r²SCAN this cell has little or no gap, so its energy and structure may depend on the few k-points along the line, and a hybrid's gap or moments there can be false. A core is split or spread over 8 Å, so its parts lie nearer to the other dislocation than its middle does, and its energy depends on this cell more than a compact one's. The lowest form here is split into two 30° partials, side by side, and in r²SCAN is 0.057 eV/Å (16%) below the glide-set core. ", "r²SCAN": 0.74, "HSE06": 0.74, "dielectric-dependent r²SCAN hybrid": 0.763}, {"member": "perfect 60° dislocation", "note": "In r²SCAN this cell has little or no gap, so its energy and structure may depend on the few k-points along the line, and a hybrid's gap or moments there can be false. The DFT code warned of gap_may_close in the dielectric-dependent r²SCAN hybrid.", "r²SCAN": 0.929, "HSE06": 0.944, "dielectric-dependent r²SCAN hybrid": 0.958}, {"member": "Lomer edge dislocation", "note": "In r²SCAN this cell has little or no gap, so its energy and structure may depend on the few k-points along the line, and a hybrid's gap or moments there can be false. The DFT code warned of gap_may_close in HSE06 and the dielectric-dependent r²SCAN hybrid. So whatever happens over about 5 Å from a core may owe more to the cell than to a lone dislocation.", "r²SCAN": 0.974, "HSE06": 0.994, "dielectric-dependent r²SCAN hybrid": 1.001}], "agreement": {"margin": 0.005, "all methods": {"on_each_member's_sign": {"agree": 7, "disagree": 0}, "on_each_pair's_order": {"agree": 21, "disagree": 0}}, "HSE06 against r²SCAN": {"on_each_member's_sign": {"agree": 7, "disagree": 0}, "on_each_pair's_order": {"agree": 21, "disagree": 0}, "mean_difference": 0.00829, "mean_absolute_difference_as_percent_of_the_mean_size": 1.2, "mean_absolute_difference_in_changes_between_members_as_percent_of_their_mean_size": 4.0}, "dielectric-dependent r²SCAN hybrid against r²SCAN": {"on_each_member's_sign": {"agree": 7, "disagree": 0}, "on_each_pair's_order": {"agree": 21, "disagree": 0}, "mean_difference": 0.0223, "mean_absolute_difference_as_percent_of_the_mean_size": 2.9, "mean_absolute_difference_in_changes_between_members_as_percent_of_their_mean_size": 3.6}}}, {"quantity": "how far the array's Kohn–Sham gap lies below the crystal's, in eV", "methods_and_checks": ["Plane-wave PAW DFT, on periodic arrays of dislocations 1 to 4 nm apart. r²SCAN relaxed the structures, and the other methods are single points. This kind of calculation missed its check against measurements. Only 4 of 11 HSE06 level depths were within a factor of 1.5 (median error 61%), and those of partials in CdTe, ZnSe and GaN, which charge each other in these cells, were 680–850% too deep. r²SCAN matched 9 of 11 imaged forms, no better than guessing, missing AlN's edge and GaN's mixed core. Two spacings in CdTe were 1% and 11% too wide. Energies and bond lengths are unchecked."], "members": [{"member": "30° Shockley partial", "r²SCAN": 0.21, "HSE06": 0.28, "dielectric-dependent r²SCAN hybrid": 0.24}, {"member": "90° Shockley partial", "r²SCAN": 0.12, "HSE06": 0.21, "dielectric-dependent r²SCAN hybrid": 0.16}, {"member": "Frank partial of interstitial type", "note": "In r²SCAN this cell has little or no gap, so its energy and structure may depend on the few k-points along the line, and a hybrid's gap or moments there can be false. The DFT code warned of gap_may_close in the dielectric-dependent r²SCAN hybrid.", "r²SCAN": 0.34, "HSE06": 0.55, "dielectric-dependent r²SCAN hybrid": 0.48}, {"member": "Frank partial of vacancy type", "note": "In r²SCAN this cell has little or no gap, so its energy and structure may depend on the few k-points along the line, and a hybrid's gap or moments there can be false. A core is split or spread over 7 Å, so its parts lie nearer to the other dislocation than its middle does, and its energy depends on this cell more than a compact one's. The DFT code warned of gap_may_close in HSE06 and the dielectric-dependent r²SCAN hybrid.", "r²SCAN": 0.34, "HSE06": 0.67, "dielectric-dependent r²SCAN hybrid": 0.48}, {"member": "perfect screw dislocation", "note": "In r²SCAN this cell has little or no gap, so its energy and structure may depend on the few k-points along the line, and a hybrid's gap or moments there can be false. A core is split or spread over 8 Å, so its parts lie nearer to the other dislocation than its middle does, and its energy depends on this cell more than a compact one's. The lowest form here is split into two 30° partials, side by side, and in r²SCAN is 0.057 eV/Å (16%) below the glide-set core. ", "r²SCAN": 0.34, "HSE06": 0.42, "dielectric-dependent r²SCAN hybrid": 0.39}, {"member": "perfect 60° dislocation", "note": "In r²SCAN this cell has little or no gap, so its energy and structure may depend on the few k-points along the line, and a hybrid's gap or moments there can be false. The DFT code warned of gap_may_close in the dielectric-dependent r²SCAN hybrid.", "r²SCAN": 0.27, "HSE06": 0.62, "dielectric-dependent r²SCAN hybrid": 0.52}, {"member": "Lomer edge dislocation", "note": "In r²SCAN this cell has little or no gap, so its energy and structure may depend on the few k-points along the line, and a hybrid's gap or moments there can be false. The DFT code warned of gap_may_close in HSE06 and the dielectric-dependent r²SCAN hybrid. So whatever happens over about 5 Å from a core may owe more to the cell than to a lone dislocation.", "r²SCAN": 0.34, "HSE06": 0.69, "dielectric-dependent r²SCAN hybrid": 0.45}], "agreement": {"margin": 0.03, "all methods": {"on_each_member's_sign": {"agree": 7, "disagree": 0}, "on_each_pair's_order": {"agree": 11, "disagree": 4, "too_close_to_tell": 6}}, "HSE06 against r²SCAN": {"on_each_member's_sign": {"agree": 7, "disagree": 0}, "on_each_pair's_order": {"agree": 13, "disagree": 2, "too_close_to_tell": 6}, "mean_difference": 0.211, "mean_absolute_difference_as_percent_of_the_mean_size": 75.5, "mean_absolute_difference_in_changes_between_members_as_percent_of_their_mean_size": 163.6}, "dielectric-dependent r²SCAN hybrid against r²SCAN": {"on_each_member's_sign": {"agree": 7, "disagree": 0}, "on_each_pair's_order": {"agree": 11, "disagree": 4, "too_close_to_tell": 6}, "mean_difference": 0.109, "mean_absolute_difference_as_percent_of_the_mean_size": 38.8, "mean_absolute_difference_in_changes_between_members_as_percent_of_their_mean_size": 96.0}}}]}